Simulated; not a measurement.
{"property": "nucleation of a metal on a surface: a small cluster, flat against heaped", "metal": "Rh", "atoms": 5, "substrate": "Pt(111)", "series": ["Rh clusters on Pt(111), by the number of atoms", "Clusters of 5 atoms on Pt(111), by the metal", "Clusters of 5 Rh atoms, by the substrate"], "slab": "The slab was cut from the bulk crystal, and its lowest 32 atoms are held. Its cell has 64 atoms.", "method": "Plane-wave PAW DFT, with a dipole correction, a 3×3 k-mesh and 0.15 eV of Gaussian smearing, from which the energies are extrapolated to none. r²SCAN+rVV10 (cutoff 570 eV) chose the structures. RPBE (420 eV) and PBEsol (420 eV) relaxed those again wherever they give a value, with no wider search. Each of these has its own lattice constant. In the DFT code each final energy had a search for lower electronic states with collinear spins, which doesn't try every magnetic order. There is no spin–orbit, zero-point or thermal term, and no vibrations were calculated. The free atom is in each method's lowest state, which needn't be the real atom's.", "search": "The learned potentials PET-MAD-S v1.6.0 and PET-OMat-S v1.0.0 (with D3) relaxed 200 random, grown and altered starts, and any that split or came within 4.3 Å of its periodic image was dropped. r²SCAN+rVV10 at 450 eV on a 2×2 k-mesh shifted off Γ began to relax 13 of their low structures, and went on with 4, of which 2 had the full settings. A potential also chose some of the relaxations' steps, but every structure here ends on DFT's own forces (at most 0.06 eV/Å, or 0.08 in the other relaxed methods).", "definitions": "A cluster is heaped if an atom sits on top of others, or stands over 1.2 Å above one and clearly further from the slab, so an upright one counts. Any other is called flat, and can be tilted, puckered or even three-dimensional. Either may be a saddle. One under which a bond of the slab has parted counts apart, as reacted. Reactions, alloying and defects weren't searched for. But for their difference, the energies are of the lower of flat and heaped, and a positive binding is a gain.", "known_errors": "This method missed our own marks against measurements. In r²SCAN+rVV10, dimers' binding on metals had a median error of 47% (0.09 eV; always guessing the measured median gives 34%), too strong in 6 of 14, with the right sign in 10 of 11 changes over 0.1 eV. Lone atoms' binding, nearly all on metals, had a median error of 26% (0.53 eV; always guessing the measured median gives 15%), too strong in 21 of 26, with the right sign in 48 of 62 changes over 0.1 eV. Whether the flat cluster of six is the lower gave the observed wetting in 50 of 59 pairs, and wrongly said 'wets' in 9 and 'does not wet' in 0, while guessing that metals alone are wetted gets 50. No nitride, silica or passivated face was among these. A search of twice the effort from another seed, on 25 random pairs of this sort, ended over 0.1 eV lower for 8 of 129 structures and as much higher for 1 (by at most 1.2 eV, or 11% of that one's binding against free atoms). It found 6 forms that the first hadn't, and missed 3. With a denser mesh (and a metal one layer thicker) or a wider sheet, the binding per atom of 12 clusters of four against free atoms moved by at most 0.09 eV (2%). Heaped less flat moved by at most 0.11 eV (10% of its mean size), but for one case whose new search missed the lowest heap, by 2.0 eV.", "doubts": ["Some of these results are doubtful; see the notes after them."], "energies_eV": {"heaped less flat, for the whole cluster (positive if flat is lower)": {"r²SCAN+rVV10": 0.87, "RPBE": 0.51, "PBEsol": 0.72}, "binding per atom, against lone adatoms": {"r²SCAN+rVV10": 0.7, "RPBE": 0.53, "PBEsol": 0.76}, "binding of the last atom, against a lone adatom": {"r²SCAN+rVV10": 1.02, "RPBE": 0.79, "PBEsol": 1.16}, "energy per atom over the bulk metal": {"r²SCAN+rVV10": 0.93, "RPBE": 0.86, "PBEsol": 1.12}, "binding per atom, against free atoms": {"r²SCAN+rVV10": 4.86, "RPBE": 4.13, "PBEsol": 5.56}, "binding against two clusters, of 3 and 2 atoms": {"r²SCAN+rVV10": 1.13, "RPBE": 0.88, "PBEsol": 1.38}}, "agreement_on_the_sign": {"heaped less flat, for the whole cluster (positive if flat is lower)": "all 3 methods agree", "binding per atom, against lone adatoms": "all 3 methods agree"}, "structures_in_r²SCAN+rVV10": {"surface_cell_ang": [[11.1, 0.0], [5.55, 9.62]], "flat": {"shape": "planar", "raised_atoms": 0, "distances_between_neighbours_ang": [2.57, 2.57, 2.59, 2.59, 2.59, 2.63, 2.63], "each_atom's_nearest_in_the_slab_ang": ["Pt 2.63, Pt 2.64, Pt 2.65", "Pt 2.63, Pt 2.64, Pt 2.65", "Pt 2.64, Pt 2.66, Pt 2.66", "Pt 2.58, Pt 2.59, Pt 2.65", "Pt 2.58, Pt 2.59, Pt 2.65"], "heights_over_the_clean_slab's_highest_atom_but_H_ang": [2.05, 2.05, 2.03, 2.05, 2.05], "largest_move_of_a_slab_atom_but_H_ang": 0.14, "bader_charge_e": 0.75, "atoms'_Hirshfeld_moments_muB": [1.5, 1.5, 1.4, 1.4, 1.4], "moment_of_the_cell_muB": 16.2, "work_function_eV": 4.64, "binding_within_the_cluster_lifted_off_and_frozen_eV": 10.97, "binding_of_that_frozen_cluster_to_the_slab_eV": 13.34, "distance_to_its_periodic_image_ang": 5.8, "atoms_from_its_middle_ang": ["Rh 0.51 -1.79 0.00", "Rh 1.80 0.46 0.00", "Rh -0.76 0.44 -0.02", "Rh -2.09 -1.83 0.01", "Rh 0.55 2.73 0.01"], "nearest_slab_atoms_ang": ["Pt -0.84 -2.82 -2.03", "Pt 2.02 2.14 -2.03", "Pt -2.35 -0.26 -2.04", "Pt -0.95 2.17 -2.04", "Pt 0.54 -0.31 -2.18", "Pt 1.99 -2.76 -1.95", "Pt 3.38 -0.35 -1.95", "Pt -3.67 -2.73 -1.93", "Pt 0.53 4.54 -1.93"]}, "heaped": {"shape": "three-dimensional", "raised_atoms": 1, "distances_between_neighbours_ang": [2.54, 2.55, 2.55, 2.55, 2.55, 2.57, 2.59, 2.6], "each_atom's_nearest_in_the_slab_ang": ["Pt 2.55, Pt 2.68, Pt 2.73", "Pt 2.57, Pt 2.65, Pt 2.70", "Pt 2.57, Pt 2.65, Pt 2.70", "Pt 4.24", "Pt 2.55, Pt 2.68, Pt 2.73"], "heights_over_the_clean_slab's_highest_atom_but_H_ang": [2.05, 2.04, 2.04, 3.83, 2.05], "largest_move_of_a_slab_atom_but_H_ang": 0.17, "bader_charge_e": 0.77, "atoms'_Hirshfeld_moments_muB": [1.5, 1.4, 1.4, 1.4, 1.5], "moment_of_the_cell_muB": 13.7, "work_function_eV": 4.58, "binding_within_the_cluster_lifted_off_and_frozen_eV": 12.47, "binding_of_that_frozen_cluster_to_the_slab_eV": 10.97, "distance_to_its_periodic_image_ang": 7.6, "atoms_from_its_middle_ang": ["Rh 0.49 -1.75 -0.35", "Rh -1.76 -0.47 -0.36", "Rh -0.48 1.76 -0.36", "Rh -0.01 0.01 1.43", "Rh 1.76 0.45 -0.35"], "nearest_slab_atoms_ang": ["Pt 0.75 1.23 -2.56", "Pt -0.69 -1.27 -2.56", "Pt -2.14 1.23 -2.36", "Pt 2.19 -1.27 -2.36", "Pt -3.49 -1.24 -2.29", "Pt -0.68 3.63 -2.30", "Pt 3.53 1.20 -2.28", "Pt 0.72 -3.66 -2.29"]}}, "lone_adatom": {"binding_against_the_free_atom_eV": {"r²SCAN+rVV10": 4.17, "RPBE": 3.6, "PBEsol": 4.8}, "in_r²SCAN+rVV10": {"each_atom's_nearest_in_the_slab_ang": ["Pt 2.48, Pt 2.48, Pt 2.50"], "heights_over_the_clean_slab's_highest_atom_but_H_ang": [1.82], "largest_move_of_a_slab_atom_but_H_ang": 0.16, "bader_charge_e": 0.27, "atoms'_Hirshfeld_moments_muB": [1.2], "moment_of_the_cell_muB": 6.1, "work_function_eV": 5.19}}, "free_atom's_unpaired_electrons": {"r²SCAN+rVV10": 3.0, "RPBE": 3.0, "PBEsol": 3.0}, "bulk_metal_cohesive_energy_eV": {"r²SCAN+rVV10": 5.79, "RPBE": 4.99, "PBEsol": 6.68}, "clean_slab_in_r²SCAN+rVV10": {"work_function_eV": 5.83}, "other_runs": "Those of the lone adatom, the clean slab and the other references are in this pair's record of two atoms, and each smaller cluster's in its own.", "notes_on_the_results": {"doubts": ["Under the lone adatom, the slab's own moment changed by +5 μB in r²SCAN+rVV10.", "Under the flat cluster of 4, the slab's own moment changed by +10 μB in r²SCAN+rVV10.", "Under the flat cluster, the slab's own moment changed by +9 μB in r²SCAN+rVV10.", "The program questioned the state or energy of the heaped cluster of 4 in r²SCAN+rVV10 (unconfirmed_state) and the clean slab in r²SCAN+rVV10 (unconfirmed_nonmagnetic_state)."]}, "run_times": ["search for a cluster's structures on the learned potential PET-MAD-S v1.6.0 (69 atoms): 274 s on 8 vCPUs (Intel Xeon).", "search for a cluster's structures on the learned potential PET-OMat-S v1.0.0 (69 atoms): 312 s on 8 vCPUs (AMD EPYC).", "r²SCAN+rVV10 points of a first look at a cluster (first steps chosen on PET-MAD-S v1.6.0, corrected to them), in the DFT code, 6 runs (69 atoms): 252 to 564 s each on 8 vCPUs (AMD EPYC, Intel Xeon).", "r²SCAN+rVV10 points of a first look at a cluster (first steps chosen on PET-OMat-S v1.0.0, corrected to them), in the DFT code, 7 runs (69 atoms): 216 to 614 s each on 8 vCPUs (AMD EPYC, Intel Xeon).", "r²SCAN+rVV10 points that relax a cluster (first steps chosen on PET-MAD-S v1.6.0, corrected to them), in the DFT code (69 atoms): 138 s on 8 vCPUs (AMD EPYC).", "r²SCAN+rVV10 points that relax a cluster, with the search for lower states (first steps chosen on PET-MAD-S v1.6.0, corrected to them), in the DFT code, 2 runs (69 atoms): 1,617 to 1,815 s each on 16 vCPUs (Intel Xeon).", "RPBE points that relax a cluster, with the search for lower states (first steps chosen on PET-MAD-S v1.6.0, corrected to them), in the DFT code, 2 runs (69 atoms): 460 to 766 s each on 16 vCPUs (AMD EPYC, Intel Xeon).", "PBEsol points that relax a cluster, with the search for lower states (first steps chosen on PET-MAD-S v1.6.0, corrected to them), in the DFT code, 2 runs (69 atoms): 391 to 682 s each on 16 vCPUs (AMD EPYC, Intel Xeon).", "r²SCAN+rVV10 single points of a cluster lifted off its slab, with the search for lower states, in the DFT code, 2 runs (5 atoms): 341 to 435 s each on 8 vCPUs (AMD EPYC)."]}